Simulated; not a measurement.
{"material": "P-1 CaGe₂O₅(100) on Cm ScAl₃N₄(010) [wurtzite (11-20)]", "family": "junctions of semiconductors and insulators", "design": {"substrate": "ScAl3N4", "film": "CaGe2O5", "fit": 1}, "method": "One abrupt interface between two stoichiometric slabs in vacuum, at 0 K, with the film strained to the substrate. Indices are on the axes of each space group's standard setting. Each crystal was relaxed beforehand in r²SCAN+rVV10 in VASP. The learned potential PET-MAD ranked its faces and endings, and with D3 chose the arrangement, and but for magnetic metals and some other magnets set the film's thinning and inner displacements and each slab's far face, which DFT holds as they are. r²SCAN+rVV10 in our DFT code (PAW, 480 eV, dipole correction) relaxed up to 6 Å on each side of the interface, and the same atoms of each slab alone, for up to three pairs of endings. The values are those of the pair with the highest work of separation less the cost of its two cuts, which is the potential's less what the bare slabs gain in DFT. Band edges are those of the unstrained bulk crystals in HSE06, plus any spin–orbit shift from r²SCAN in VASP, lined up by the atoms' potentials in each slab's middle, and followed to the interface along any field there.", "check_against_measurements": {"summary": "The valence offsets were compared with published measurements on 103 pairs, whatever face was measured, and the conduction offsets on 40, many of them derived from measured gaps. They were 0.91 and 0.93 eV off (root mean square). Half of the valence offsets were within 0.38 eV, but 19 missed by over 1 eV, and the worst by 3.9 eV. Sorted afterwards, those with a face that is said to be made neutral by a partly filled plane, or with a warning of a field, did no better than predicting no change, and those with a gap of over 6 eV were about 1.2 eV off. The work and the dipole are unchecked. About a fifth of the library was added after this comparison: most of its magnets, ordered alloys and semimetals, every crystal of over 24 atoms, and those with Pr, Nd or a noble gas.", "properties": {"valence offset": {"bar": "missed, with a mean error in a change of 0.92 eV, against a bar of 0.35 and 1.76 for predicting no change", "least_change_taken_as_resolved": "0.95 eV"}, "conduction offset": {"bar": "missed, with a mean error in a change of 0.70 eV, against a bar of 0.35 and 1.42 for predicting no change", "least_change_taken_as_resolved": "0.95 eV"}}}, "known_limit": "Our DFT code often warns that a k-mesh, which is shifted off Γ, lacks the crystal's symmetry. For 107 bulk crystals with that warning, the HSE06 gaps were within 0.1 eV of VASP's. Its effect on the slabs is untested.", "warnings": ["ScAl₃N₄ is a small ordered cell, which stands for a crystal whose mixed atoms are usually disordered. Its gap and band edges may differ from a random one's by a few tenths of an eV.", "Nothing tests how far the two crystals would react in time, or whether this interface could be grown. Other faces, endings or oxygen contents can give very different values."], "caution": "Some of these results are doubtful; see the notes after them.", "substrate": {"formula": "ScAl3N4", "space_group": "Cm", "lattice_lengths_A": [11.554, 3.202, 5.592], "face": "(010)", "cells_in_the_ending": 1, "outer_planes_before_relaxing": "ScAl₃N₄, ScAl₃N₄ at 1.6 Å", "on_the_relaxed_bare_face": "each element's outermost atom lies at a depth of 0.0 Å for Sc, 0.1 Å for N and 0.4 Å for Al", "hse06_gap_eV": 5.04, "r2scan_rvv10_gap_without_spin_orbit_coupling_eV": 4.23, "spin_orbit_coupling_included": false, "bare_ionisation_energy_eV": 6.02, "bare_electron_affinity_eV": 0.98}, "film": {"formula": "CaGe2O5", "space_group": "P-1", "lattice_lengths_A": [5.413, 5.526, 6.858], "face": "(100)", "cells_in_the_ending": 1, "outer_planes_before_relaxing": "GeO₂, O₂ at 1.2 Å, Ge₂ at 1.5 Å, O₂ at 1.9 Å", "on_the_relaxed_bare_face": "each element's outermost atom lies at a depth of 0.0 Å for O, 0.9 Å for Ge and 3.2 Å for Ca", "note": "The lattice lengths are the unstrained crystal's, and the bare levels the strained film's.", "hse06_gap_eV": 4.67, "r2scan_rvv10_gap_without_spin_orbit_coupling_eV": 3.48, "spin_orbit_coupling_included": true, "bare_ionisation_energy_eV": 9.61, "bare_electron_affinity_eV": 4.94}, "fit": "3 cells of CaGe₂O₅(100) on 2 of ScAl₃N₄(010), with [010] along [001], in 113.1 Å² and 384 atoms; the film is strained by +2.1% and +0.8% in the plane and −0.7% along its normal", "values": {"valence_offset_eV": -2.0, "conduction_offset_eV": -2.37, "work_of_separation_J_per_m2": 1.77, "shortest_distance_across_A": 1.76, "interface_dipole_eV": 1.58, "alignment": "staggered (type II), with the lower conduction edge in CaGe₂O₅ and the higher valence edge in ScAl₃N₄"}, "standard_errors": {}, "definitions": {"valence_offset_eV": "The film's valence edge less the substrate's.", "conduction_offset_eV": "The film's conduction edge less the substrate's.", "work_of_separation_J_per_m2": "The energy to part the interface into two relaxed slabs, with the film still strained.", "shortest_distance_across_A": "The shortest distance between an atom of the substrate and one of the film.", "interface_dipole_eV": "How far joining raises the film's levels against the substrate's, from where a common vacuum level puts them."}, "search": ["the learned potential PET-MAD, with D3's dispersion, relaxed 96 placings of 3 pairs of endings, and has a work of separation of 1.78 J/m² for this one", "ScAl₃N₄ ends, before relaxing and in one cell of its face, in ScAl₃N₄, ScAl₃N₄ at 1.6 Å", "CaGe₂O₅ ends, before relaxing and in one cell of its face, in GeO₂, O₂ at 1.2 Å, Ge₂ at 1.5 Å, O₂ at 1.9 Å", "ScAl₃N₄'s indices are on its ordered cell's axes, and its (010) is the (11-20) face of its parent wurtzite"], "other_endings": ["in the same DFT with CaGe₂O₅ ending in CaO, CaO at 1.5 Å, GeO₂ at 1.8 Å, O₂ at 2.9 Å, which ranks 0.32 J/m² behind: valence offset −1.29 eV, conduction offset −1.66 eV, dipole −1.76 eV and work of separation 1.41 J/m², with a bare ionisation energy of 5.56 eV for CaGe₂O₅ and O–Al nearest across (its joined cell's furthest atom, of Ca, moved 1.40 Å; less sure, for a rearranged joined cell and the start of a reaction or of mixing)", "in the same DFT with CaGe₂O₅ ending in O, CaGeO at 1.5 Å, O at 1.8 Å, O₂ at 2.7 Å, which ranks 0.45 J/m² behind: valence offset −1.95 eV, conduction offset −2.32 eV, dipole +0.70 eV and work of separation 1.27 J/m², with a bare ionisation energy of 8.68 eV for CaGe₂O₅ and O–Al nearest across (its joined cell's furthest atom, of O, moved 1.38 Å; less sure, for a rearranged joined cell)"], "bonding": "shortest distance across 1.76 Å (O–Al, the film's atom first); contacts within 1.17 times their covalent radii and 0.7 Å of both atoms' shortest: O–Al 4.4 per nm² at 1.76–1.93 Å, Ge–N 3.5 per nm² at 1.80–1.90 Å, O–Sc 3.5 per nm² at 2.13–2.63 Å, Ge–Al 0.9 per nm² at 2.53 Å", "structure": {"cell_A": [[5.592, 0.0, 0.0], [0.001, 20.222, 0.0], [0.0, 0.0, 51.84]], "symbols": "Sc Al Al Al N N N N Sc Al Al Al N N N N Sc Al Al Al N N N N Sc Al Al Al N N N N Sc Al Al Al N N N N Sc Al Al Al N N N N Sc Al Al Al N N N N Sc Al Al Al N N N N Sc Al Al Al N N N N Sc Al Al Al N N N N Sc Al Al Al N N N N Sc Al Al Al N N N N Sc Al Al Al N N N N Sc Al Al Al N N N N Sc Al Al Al N N N N Sc Al Al Al N N N N Sc Al Al Al N N N N Sc Al Al Al N N N N Sc Al Al Al N N N N Sc Al Al Al N N N N Sc Al Al Al N N N N Sc Al Al Al N N N N Sc Al Al Al N N N N Sc Al Al Al N N N N Ca O O Ca Ge O O O O Ge Ge O O O O Ge Ca O O Ca Ge O O O O Ge Ge O O O O Ge Ca O O Ca Ge O O O O Ge Ge O O O O Ge Ca O O Ca Ge O O O O Ge Ge O O O O Ge Ca O O Ca Ge O O O O Ge Ge O O O O Ge Ca O O Ca Ge O O O O Ge Ge O O O O Ge Ca O O Ca Ge O O O O Ge Ge O O O O Ge Ca O O Ca Ge O O O O Ge Ge O O O O Ge Ca O O Ca Ge O O O O Ge Ge O O O O Ge Ca O O Ca Ge O O O O Ge Ge O O O O Ge Ca O O Ca Ge O O O O Ge Ge O O O O Ge Ca O O Ca Ge O O O O Ge Ge O O O O Ge", "substrate_atoms": 192, "positions_from_the_learned_potential_A": [[2.72, 4.99, 6.81], [4.48, 2.71, 7.39], [3.01, 0.13, 7.26], [4.41, 7.66, 7.3], [4.64, 4.47, 7.09], [2.86, 1.93, 7.18], [4.55, 9.41, 6.89], [2.78, 6.93, 7.17], [0.03, 10.06, 8.49], [1.87, 7.6, 8.63], [5.57, 5.1, 8.58], [1.83, 2.55, 8.63], [2.0, 9.51, 8.63], [0.0, 7.06, 8.64], [1.73, 4.41, 8.51], [0.01, 2.03, 8.68], [2.77, 5.04, 10.16], [4.69, 2.62, 10.27], [2.84, 0.04, 10.23], [4.64, 7.6, 10.26], [4.78, 4.52, 10.23], [2.82, 2.01, 10.24], [4.58, 9.48, 10.16], [2.78, 7.12, 10.25], [0.0, 10.11, 11.82], [1.91, 7.68, 11.82], [0.04, 5.11, 11.82], [1.86, 2.54, 11.82], [2.0, 9.58, 11.82], [0.04, 7.07, 11.82], [1.76, 4.41, 11.82], [0.0, 2.08, 11.82], [2.8, 5.05, 13.42], [4.7, 2.63, 13.42], [2.83, 0.05, 13.42], [4.66, 7.6, 13.42], [4.79, 4.53, 13.42], [2.84, 2.01, 13.42], [4.55, 9.47, 13.42], [2.8, 7.13, 13.42], [0.0, 10.11, 15.02], [1.91, 7.68, 15.02], [0.04, 5.11, 15.02], [1.86, 2.54, 15.02], [2.0, 9.58, 15.02], [0.04, 7.07, 15.02], [1.76, 4.41, 15.02], [0.0, 2.08, 15.02], [2.8, 5.05, 16.62], [4.7, 2.63, 16.62], [2.83, 0.05, 16.62], [4.66, 7.6, 16.62], [4.79, 4.53, 16.62], [2.84, 2.01, 16.62], [4.55, 9.47, 16.62], [2.8, 7.13, 16.62], [0.0, 10.11, 18.22], [1.91, 7.68, 18.22], [0.04, 5.11, 18.22], [1.86, 2.54, 18.22], [2.0, 9.58, 18.22], [0.04, 7.07, 18.22], [1.76, 4.41, 18.22], [0.0, 2.08, 18.22], [2.78, 5.03, 19.88], [4.68, 2.6, 19.8], [2.86, 0.06, 19.8], [4.64, 7.62, 19.82], [4.78, 4.5, 19.82], [2.81, 2.03, 19.82], [4.57, 9.48, 19.86], [2.78, 7.1, 19.83], [5.58, 10.14, 21.56], [1.84, 7.58, 21.44], [5.59, 5.1, 21.43], [1.78, 2.57, 21.38], [1.94, 9.49, 21.42], [5.57, 7.01, 21.38], [1.74, 4.44, 21.55], [5.54, 2.01, 21.42], [2.69, 4.93, 23.31], [4.58, 2.62, 22.9], [2.67, 0.12, 22.96], [4.57, 7.5, 22.98], [4.72, 4.49, 23.01], [2.7, 2.1, 22.99], [4.45, 9.33, 23.06], [2.72, 6.96, 23.08], [5.45, 9.94, 24.72], [1.73, 7.5, 24.65], [5.42, 5.24, 24.65], [1.62, 2.45, 24.56], [2.01, 9.38, 24.64], [5.58, 7.02, 24.42], [1.45, 4.33, 25.22], [5.41, 1.99, 24.55], [2.72, 15.1, 6.81], [4.48, 12.82, 7.39], [3.01, 10.24, 7.26], [4.41, 17.77, 7.3], [4.64, 14.58, 7.09], [2.86, 12.04, 7.18], [4.55, 19.52, 6.89], [2.78, 17.04, 7.17], [0.03, 20.17, 8.49], [1.87, 17.71, 8.63], [5.57, 15.21, 8.58], [1.83, 12.66, 8.63], [2.01, 19.63, 8.63], [0.0, 17.17, 8.64], [1.73, 14.52, 8.51], [0.01, 12.14, 8.68], [2.77, 15.15, 10.16], [4.69, 12.73, 10.27], [2.84, 10.15, 10.23], [4.64, 17.71, 10.26], [4.78, 14.63, 10.23], [2.82, 12.12, 10.24], [4.58, 19.59, 10.16], [2.78, 17.23, 10.25], [0.0, 20.22, 11.82], [1.91, 17.79, 11.82], [0.04, 15.22, 11.82], [1.86, 12.66, 11.82], [2.0, 19.69, 11.82], [0.04, 17.18, 11.82], [1.76, 14.53, 11.82], [0.0, 12.19, 11.82], [2.8, 15.17, 13.42], [4.7, 12.74, 13.42], [2.83, 10.16, 13.42], [4.66, 17.71, 13.42], [4.79, 14.64, 13.42], [2.84, 12.12, 13.42], [4.55, 19.58, 13.42], [2.8, 17.25, 13.42], [0.0, 20.22, 15.02], [1.91, 17.79, 15.02], [0.04, 15.22, 15.02], [1.86, 12.66, 15.02], [2.0, 19.69, 15.02], [0.04, 17.18, 15.02], [1.76, 14.53, 15.02], [0.0, 12.19, 15.02], [2.8, 15.17, 16.62], [4.7, 12.74, 16.62], [2.83, 10.16, 16.62], [4.66, 17.71, 16.62], [4.79, 14.64, 16.62], [2.84, 12.12, 16.62], [4.55, 19.58, 16.62], [2.8, 17.25, 16.62], [0.0, 20.22, 18.22], [1.91, 17.79, 18.22], [0.04, 15.22, 18.22], [1.86, 12.66, 18.22], [2.0, 19.69, 18.22], [0.04, 17.18, 18.22], [1.76, 14.53, 18.22], [0.0, 12.19, 18.22], [2.79, 15.16, 19.84], [4.66, 12.73, 19.72], [2.83, 10.12, 19.84], [4.67, 17.75, 19.81], [4.77, 14.65, 19.77], [2.82, 12.11, 19.79], [4.61, 19.62, 19.91], [2.83, 17.24, 19.77], [5.58, 20.14, 21.66], [1.95, 17.79, 21.32], [0.04, 15.18, 21.34], [1.83, 12.62, 21.37], [1.98, 19.7, 21.32], [0.07, 17.19, 21.39], [1.77, 14.51, 21.47], [0.0, 12.17, 21.17], [2.83, 15.07, 23.12], [4.66, 12.57, 22.77], [2.78, 10.07, 22.98], [4.68, 17.67, 22.98], [4.76, 14.46, 22.86], [2.86, 12.0, 22.91], [4.32, 19.52, 23.28], [2.9, 17.16, 22.86], [5.24, 20.05, 25.03], [1.98, 18.01, 24.18], [0.28, 14.96, 24.16], [1.68, 12.5, 24.39], [1.39, 19.72, 24.1], [0.31, 16.81, 24.27], [1.82, 14.27, 24.65], [0.21, 11.64, 23.79], [4.68, 14.86, 44.84], [3.17, 8.65, 45.03], [0.52, 9.98, 43.91], [2.73, 10.79, 43.71], [1.76, 14.45, 43.62], [3.19, 13.41, 43.72], [0.34, 13.41, 43.43], [3.86, 8.99, 42.43], [4.46, 11.49, 42.38], [5.53, 9.95, 42.18], [4.56, 13.27, 42.09], [0.89, 8.34, 41.87], [1.59, 10.83, 41.68], [3.11, 13.2, 40.83], [0.26, 13.16, 40.64], [1.71, 12.18, 40.57], [2.65, 8.93, 40.44], [4.95, 10.07, 40.27], [2.08, 11.37, 39.06], [4.34, 12.54, 38.86], [5.3, 9.3, 38.73], [1.15, 8.29, 38.68], [3.87, 8.31, 38.48], [5.42, 10.64, 37.59], [0.55, 13.09, 37.54], [1.5, 11.54, 37.21], [2.43, 8.17, 37.21], [2.44, 9.98, 36.87], [3.16, 12.43, 36.82], [0.99, 8.03, 35.93], [3.71, 8.04, 35.73], [3.28, 13.78, 35.69], [4.24, 10.53, 35.55], [0.91, 11.7, 35.36], [3.67, 12.97, 34.16], [0.33, 14.14, 33.97], [1.29, 10.89, 33.83], [2.73, 9.88, 33.78], [5.45, 9.9, 33.58], [1.42, 12.23, 32.7], [2.13, 14.68, 32.65], [3.08, 13.13, 32.31], [4.01, 9.76, 32.31], [4.03, 11.57, 31.97], [4.75, 14.03, 31.92], [2.66, 9.59, 30.98], [5.39, 9.66, 30.84], [1.21, 8.63, 30.82], [0.19, 12.19, 30.68], [2.47, 13.21, 30.5], [5.27, 14.54, 29.37], [4.01, 9.06, 29.06], [2.75, 12.53, 28.89], [4.2, 11.52, 28.72], [1.18, 11.74, 28.67], [2.92, 14.0, 27.98], [0.02, 9.64, 27.22], [1.05, 8.15, 27.56], [5.51, 11.64, 27.27], [5.24, 13.38, 26.82], [2.52, 9.31, 27.52], [4.15, 11.12, 25.95], [1.51, 11.68, 26.11], [2.62, 10.27, 26.08], [2.81, 1.38, 44.84], [1.31, 15.39, 45.03], [4.25, 16.73, 43.91], [0.87, 17.53, 43.71], [5.48, 0.97, 43.62], [1.33, 20.15, 43.72], [4.07, 20.15, 43.43], [2.0, 15.73, 42.43], [2.59, 18.23, 42.38], [3.66, 16.69, 42.18], [2.7, 20.01, 42.09], [4.62, 15.08, 41.87], [5.32, 17.57, 41.68], [1.25, 19.94, 40.83], [3.98, 19.91, 40.64], [5.43, 18.92, 40.57], [0.79, 15.67, 40.44], [3.09, 16.81, 40.27], [0.22, 18.12, 39.06], [2.48, 19.29, 38.86], [3.44, 16.04, 38.73], [4.88, 15.03, 38.68], [2.0, 15.05, 38.48], [3.56, 17.38, 37.59], [4.28, 19.83, 37.54], [5.22, 18.28, 37.21], [0.56, 14.91, 37.21], [0.58, 16.72, 36.87], [1.3, 19.17, 36.82], [4.72, 14.77, 35.93], [1.84, 14.78, 35.73], [1.42, 0.3, 35.69], [2.38, 17.27, 35.55], [4.64, 18.44, 35.36], [1.81, 19.71, 34.16], [4.06, 0.66, 33.97], [5.02, 17.63, 33.83], [0.87, 16.62, 33.78], [3.59, 16.64, 33.58], [5.15, 18.97, 32.7], [0.27, 1.2, 32.65], [1.22, 19.87, 32.31], [2.15, 16.5, 32.31], [2.17, 18.32, 31.97], [2.88, 0.54, 31.92], [0.71, 16.38, 31.05], [3.42, 16.38, 30.83], [4.87, 15.41, 30.87], [3.9, 18.94, 30.69], [0.64, 20.08, 30.44], [3.27, 0.96, 29.34], [1.89, 15.8, 29.07], [0.9, 19.3, 28.87], [2.3, 18.22, 28.76], [5.01, 18.36, 28.8], [1.09, 0.4, 27.73], [3.66, 16.33, 27.67], [4.58, 14.77, 27.7], [3.67, 18.19, 27.43], [3.6, 19.95, 26.93], [0.54, 15.75, 27.23], [2.29, 17.68, 25.95], [5.09, 18.29, 26.26], [0.63, 16.99, 26.06], [0.95, 8.12, 44.84], [5.04, 1.91, 45.03], [2.39, 3.24, 43.91], [4.6, 4.05, 43.71], [3.62, 7.71, 43.62], [5.06, 6.67, 43.72], [2.2, 6.67, 43.43], [0.13, 2.25, 42.43], [0.73, 4.74, 42.38], [1.8, 3.21, 42.18], [0.83, 6.52, 42.09], [2.76, 1.6, 41.87], [3.46, 4.09, 41.68], [4.98, 6.46, 40.83], [2.12, 6.42, 40.64], [3.57, 5.44, 40.57], [4.52, 2.19, 40.44], [1.23, 3.33, 40.27], [3.95, 4.63, 39.06], [0.61, 5.8, 38.86], [1.57, 2.55, 38.73], [3.01, 1.55, 38.68], [0.14, 1.56, 38.48], [1.7, 3.9, 37.59], [2.41, 6.35, 37.54], [3.36, 4.8, 37.21], [4.29, 1.43, 37.21], [4.31, 3.24, 36.87], [5.02, 5.69, 36.82], [2.85, 1.29, 35.93], [5.57, 1.3, 35.73], [5.15, 7.04, 35.69], [0.52, 3.79, 35.55], [2.77, 4.96, 35.36], [5.53, 6.23, 34.16], [2.2, 7.4, 33.97], [3.16, 4.15, 33.83], [4.6, 3.14, 33.78], [1.73, 3.16, 33.58], [3.28, 5.49, 32.7], [4.0, 7.94, 32.65], [4.95, 6.39, 32.31], [0.29, 3.02, 32.31], [0.3, 4.83, 31.97], [1.02, 7.28, 31.92], [4.47, 2.86, 30.99], [1.62, 2.95, 30.84], [3.02, 1.89, 30.82], [2.07, 5.4, 30.56], [4.35, 6.4, 30.32], [1.51, 7.76, 29.3], [0.18, 2.19, 29.14], [4.66, 5.87, 28.63], [0.46, 4.81, 28.38], [3.06, 5.17, 28.3], [4.96, 7.34, 27.77], [1.88, 2.85, 27.77], [2.81, 1.24, 27.53], [1.85, 4.53, 27.09], [1.82, 6.99, 26.45], [4.45, 2.23, 27.44], [4.19, 4.51, 25.77], [2.83, 1.8, 25.66], [4.39, 2.78, 25.81]], "relaxed_positions_A": [[2.72, 4.99, 6.81], [4.48, 2.71, 7.39], [3.01, 0.13, 7.26], [4.41, 7.66, 7.3], [4.64, 4.47, 7.09], [2.86, 1.93, 7.18], [4.55, 9.41, 6.89], [2.78, 6.93, 7.17], [0.03, 10.06, 8.49], [1.87, 7.6, 8.63], [5.57, 5.1, 8.58], [1.83, 2.55, 8.63], [2.0, 9.51, 8.63], [0.0, 7.06, 8.64], [1.73, 4.41, 8.51], [0.01, 2.03, 8.68], [2.77, 5.04, 10.16], [4.69, 2.62, 10.27], [2.84, 0.04, 10.23], [4.64, 7.6, 10.26], [4.78, 4.52, 10.23], [2.82, 2.01, 10.24], [4.58, 9.48, 10.16], [2.78, 7.12, 10.25], [0.0, 10.11, 11.82], [1.91, 7.68, 11.82], [0.04, 5.11, 11.82], [1.86, 2.54, 11.82], [2.0, 9.58, 11.82], [0.04, 7.07, 11.82], [1.76, 4.41, 11.82], [0.0, 2.08, 11.82], [2.8, 5.05, 13.42], [4.7, 2.63, 13.42], [2.83, 0.05, 13.42], [4.66, 7.6, 13.42], [4.79, 4.53, 13.42], [2.84, 2.01, 13.42], [4.55, 9.47, 13.42], [2.8, 7.13, 13.42], [0.0, 10.11, 15.02], [1.91, 7.68, 15.02], [0.04, 5.11, 15.02], [1.86, 2.54, 15.02], [2.0, 9.58, 15.02], [0.04, 7.07, 15.02], [1.76, 4.41, 15.02], [0.0, 2.08, 15.02], [2.8, 5.05, 16.62], [4.7, 2.63, 16.62], [2.83, 0.05, 16.62], [4.66, 7.6, 16.62], [4.79, 4.53, 16.62], [2.84, 2.01, 16.62], [4.55, 9.47, 16.62], [2.8, 7.13, 16.62], [0.0, 10.11, 18.22], [1.91, 7.68, 18.22], [0.04, 5.11, 18.22], [1.86, 2.54, 18.22], [2.0, 9.58, 18.22], [0.04, 7.07, 18.22], [1.76, 4.41, 18.22], [0.0, 2.08, 18.22], [2.78, 5.02, 19.89], [4.68, 2.6, 19.81], [2.85, 0.07, 19.8], [4.64, 7.61, 19.82], [4.78, 4.5, 19.83], [2.81, 2.04, 19.83], [4.56, 9.48, 19.86], [2.78, 7.09, 19.83], [5.57, 10.12, 21.55], [1.84, 7.59, 21.45], [5.58, 5.11, 21.44], [1.78, 2.57, 21.39], [1.94, 9.49, 21.42], [5.57, 7.02, 21.39], [1.74, 4.44, 21.58], [5.54, 2.0, 21.42], [2.69, 4.93, 23.33], [4.58, 2.6, 22.9], [2.67, 0.11, 22.96], [4.57, 7.51, 23.0], [4.72, 4.47, 23.02], [2.69, 2.09, 23.01], [4.46, 9.34, 23.09], [2.72, 6.95, 23.09], [5.46, 10.02, 24.72], [1.72, 7.51, 24.66], [5.41, 5.22, 24.66], [1.61, 2.42, 24.58], [2.01, 9.38, 24.64], [5.58, 6.99, 24.43], [1.42, 4.28, 25.28], [5.4, 1.96, 24.54], [2.72, 15.1, 6.81], [4.48, 12.82, 7.39], [3.01, 10.24, 7.26], [4.41, 17.77, 7.3], [4.64, 14.58, 7.09], [2.86, 12.04, 7.18], [4.55, 19.52, 6.89], [2.78, 17.04, 7.17], [0.03, 20.17, 8.49], [1.87, 17.71, 8.63], [5.57, 15.21, 8.58], [1.83, 12.66, 8.63], [2.01, 19.63, 8.63], [0.0, 17.17, 8.64], [1.73, 14.52, 8.51], [0.01, 12.14, 8.68], [2.77, 15.15, 10.16], [4.69, 12.73, 10.27], [2.84, 10.15, 10.23], [4.64, 17.71, 10.26], [4.78, 14.63, 10.23], [2.82, 12.12, 10.24], [4.58, 19.59, 10.16], [2.78, 17.23, 10.25], [0.0, 20.22, 11.82], [1.91, 17.79, 11.82], [0.04, 15.22, 11.82], [1.86, 12.66, 11.82], [2.0, 19.69, 11.82], [0.04, 17.18, 11.82], [1.76, 14.53, 11.82], [0.0, 12.19, 11.82], [2.8, 15.17, 13.42], [4.7, 12.74, 13.42], [2.83, 10.16, 13.42], [4.66, 17.71, 13.42], [4.79, 14.64, 13.42], [2.84, 12.12, 13.42], [4.55, 19.58, 13.42], [2.8, 17.25, 13.42], [0.0, 20.22, 15.02], [1.91, 17.79, 15.02], [0.04, 15.22, 15.02], [1.86, 12.66, 15.02], [2.0, 19.69, 15.02], [0.04, 17.18, 15.02], [1.76, 14.53, 15.02], [0.0, 12.19, 15.02], [2.8, 15.17, 16.62], [4.7, 12.74, 16.62], [2.83, 10.16, 16.62], [4.66, 17.71, 16.62], [4.79, 14.64, 16.62], [2.84, 12.12, 16.62], [4.55, 19.58, 16.62], [2.8, 17.25, 16.62], [0.0, 20.22, 18.22], [1.91, 17.79, 18.22], [0.04, 15.22, 18.22], [1.86, 12.66, 18.22], [2.0, 19.69, 18.22], [0.04, 17.18, 18.22], [1.76, 14.53, 18.22], [0.0, 12.19, 18.22], [2.79, 15.15, 19.85], [4.67, 12.73, 19.73], [2.82, 10.13, 19.84], [4.67, 17.74, 19.8], [4.77, 14.65, 19.78], [2.82, 12.12, 19.8], [4.6, 19.62, 19.91], [2.83, 17.23, 19.77], [5.58, 20.13, 21.66], [1.95, 17.79, 21.33], [0.04, 15.19, 21.34], [1.82, 12.62, 21.39], [1.99, 19.7, 21.32], [0.07, 17.2, 21.39], [1.76, 14.53, 21.49], [0.0, 12.16, 21.19], [2.83, 15.08, 23.14], [4.66, 12.58, 22.77], [2.78, 10.08, 22.99], [4.68, 17.67, 22.98], [4.75, 14.47, 22.86], [2.85, 12.01, 22.94], [4.33, 19.52, 23.28], [2.9, 17.16, 22.87], [5.25, 20.03, 25.03], [2.0, 18.01, 24.21], [0.27, 14.94, 24.17], [1.69, 12.52, 24.43], [1.41, 19.72, 24.13], [0.32, 16.79, 24.26], [1.81, 14.3, 24.7], [0.2, 11.71, 23.85], [4.68, 14.83, 44.86], [3.18, 8.62, 45.05], [0.53, 9.96, 43.93], [2.74, 10.77, 43.73], [1.76, 14.42, 43.64], [3.2, 13.38, 43.74], [0.34, 13.39, 43.45], [3.86, 8.96, 42.45], [4.46, 11.46, 42.4], [5.53, 9.93, 42.2], [4.56, 13.24, 42.11], [0.9, 8.32, 41.89], [1.6, 10.81, 41.7], [3.12, 13.18, 40.85], [0.26, 13.14, 40.65], [1.71, 12.16, 40.59], [2.66, 8.91, 40.46], [4.96, 10.05, 40.29], [2.09, 11.35, 39.07], [4.34, 12.52, 38.88], [5.3, 9.27, 38.75], [1.15, 8.26, 38.7], [3.87, 8.28, 38.5], [5.43, 10.61, 37.61], [0.55, 13.06, 37.56], [1.5, 11.51, 37.23], [2.43, 8.14, 37.23], [2.45, 9.96, 36.89], [3.16, 12.41, 36.84], [0.99, 8.0, 35.95], [3.71, 8.02, 35.75], [3.29, 13.75, 35.7], [4.25, 10.5, 35.57], [0.91, 11.67, 35.38], [3.67, 12.94, 34.18], [0.34, 14.11, 33.99], [1.3, 10.86, 33.85], [2.74, 9.86, 33.8], [5.46, 9.87, 33.6], [1.42, 12.21, 32.72], [2.14, 14.66, 32.67], [3.09, 13.1, 32.33], [4.02, 9.73, 32.33], [4.03, 11.55, 31.99], [4.75, 14.0, 31.94], [2.66, 9.56, 31.02], [5.39, 9.65, 30.87], [1.21, 8.61, 30.84], [0.18, 12.18, 30.69], [2.48, 13.19, 30.54], [5.28, 14.54, 29.4], [4.01, 9.08, 29.07], [2.76, 12.52, 28.92], [4.21, 11.52, 28.78], [1.2, 11.74, 28.71], [2.93, 14.0, 28.02], [0.02, 9.65, 27.32], [1.05, 8.15, 27.58], [5.53, 11.62, 27.3], [5.25, 13.35, 26.87], [2.52, 9.31, 27.54], [4.16, 11.11, 26.01], [1.51, 11.66, 26.15], [2.63, 10.25, 26.09], [2.82, 1.35, 44.86], [1.31, 15.36, 45.05], [4.26, 16.7, 43.93], [0.87, 17.51, 43.73], [5.49, 0.94, 43.64], [1.33, 20.12, 43.74], [4.07, 20.13, 43.45], [2.0, 15.7, 42.45], [2.6, 18.2, 42.4], [3.67, 16.67, 42.2], [2.7, 19.98, 42.11], [4.62, 15.06, 41.89], [5.33, 17.55, 41.7], [1.25, 19.92, 40.85], [3.99, 19.88, 40.65], [5.44, 18.9, 40.59], [0.79, 15.65, 40.46], [3.1, 16.79, 40.29], [0.22, 18.09, 39.07], [2.48, 19.26, 38.88], [3.44, 16.01, 38.75], [4.88, 15.0, 38.7], [2.01, 15.02, 38.5], [3.56, 17.35, 37.61], [4.28, 19.81, 37.56], [5.23, 18.25, 37.23], [0.57, 14.88, 37.23], [0.58, 16.7, 36.89], [1.3, 19.15, 36.84], [4.72, 14.74, 35.95], [1.85, 14.76, 35.75], [1.42, 0.27, 35.7], [2.39, 17.24, 35.57], [4.64, 18.41, 35.38], [1.81, 19.68, 34.18], [4.07, 0.63, 33.99], [5.03, 17.6, 33.85], [0.88, 16.6, 33.8], [3.6, 16.61, 33.6], [5.15, 18.95, 32.72], [0.27, 1.18, 32.67], [1.22, 19.84, 32.33], [2.15, 16.47, 32.33], [2.17, 18.29, 31.99], [2.89, 0.52, 31.94], [0.71, 16.36, 31.09], [3.43, 16.37, 30.86], [4.87, 15.39, 30.89], [3.9, 18.92, 30.69], [0.65, 20.05, 30.47], [3.3, 0.94, 29.37], [1.89, 15.79, 29.08], [0.91, 19.28, 28.89], [2.32, 18.21, 28.79], [5.02, 18.34, 28.81], [1.11, 0.4, 27.78], [3.66, 16.32, 27.69], [4.59, 14.76, 27.72], [3.67, 18.17, 27.43], [3.6, 19.93, 26.97], [0.54, 15.75, 27.26], [2.29, 17.67, 25.98], [5.09, 18.27, 26.26], [0.63, 16.96, 26.05], [0.95, 8.09, 44.86], [5.04, 1.88, 45.05], [2.39, 3.22, 43.93], [4.6, 4.03, 43.73], [3.63, 7.68, 43.64], [5.06, 6.64, 43.74], [2.21, 6.65, 43.45], [0.14, 2.22, 42.45], [0.73, 4.72, 42.4], [1.8, 3.19, 42.2], [0.84, 6.5, 42.11], [2.76, 1.57, 41.89], [3.46, 4.07, 41.7], [4.98, 6.44, 40.85], [2.12, 6.4, 40.65], [3.57, 5.42, 40.59], [4.52, 2.16, 40.46], [1.23, 3.31, 40.29], [3.95, 4.61, 39.07], [0.62, 5.78, 38.88], [1.58, 2.53, 38.75], [3.02, 1.52, 38.7], [0.14, 1.54, 38.5], [1.7, 3.87, 37.61], [2.42, 6.32, 37.56], [3.36, 4.77, 37.23], [4.3, 1.4, 37.23], [4.31, 3.22, 36.89], [5.03, 5.67, 36.84], [2.86, 1.26, 35.95], [5.58, 1.28, 35.75], [5.15, 7.01, 35.7], [0.52, 3.76, 35.57], [2.78, 4.93, 35.38], [5.54, 6.2, 34.18], [2.2, 7.37, 33.99], [3.16, 4.12, 33.85], [4.6, 3.12, 33.8], [1.73, 3.13, 33.6], [3.29, 5.46, 32.72], [4.0, 7.92, 32.67], [4.95, 6.36, 32.33], [0.29, 2.99, 32.33], [0.31, 4.81, 31.99], [1.02, 7.26, 31.94], [4.47, 2.83, 31.03], [1.62, 2.93, 30.88], [3.02, 1.87, 30.84], [2.06, 5.39, 30.54], [4.35, 6.37, 30.36], [1.52, 7.74, 29.33], [0.18, 2.18, 29.16], [4.66, 5.86, 28.66], [0.47, 4.8, 28.42], [3.06, 5.17, 28.33], [4.96, 7.34, 27.82], [1.91, 2.84, 27.84], [2.82, 1.23, 27.55], [1.85, 4.5, 27.11], [1.82, 7.01, 26.46], [4.46, 2.22, 27.45], [4.15, 4.48, 25.75], [2.82, 1.79, 25.7], [4.39, 2.75, 25.81]], "largest_force_eV_per_A": 0.045}, "notes_on_the_results": {"warnings": ["The joined cell has rearranged, moving an atom of O in CaGe₂O₅ by 2.7 Å, and another search could end elsewhere.", "The crystals have begun to react or mix, and the values include that. These atoms have lost at least half of their shortest bonds to their own crystal, and are bonded to the other: 1 Ge of CaGe₂O₅ (from O to N) and 2 O of CaGe₂O₅ (from Ge to Al).", "Alone, the slab of CaGe₂O₅ has rearranged, moving an atom of Ge by 1.8 Å. Its bare levels are that slab's, and the work is measured against it."]}, "run_times": ["structure search with the learned potential PET-MAD and D3 (384 atoms): 3,240 s on 16 vCPUs (AMD EPYC).", "r²SCAN+rVV10 potentials and edges of a bulk crystal in our DFT code, 2 runs (8 to 16 atoms): 4 to 7 s each on 16 vCPUs (AMD EPYC).", "HSE06 band edges of a bulk crystal in our DFT code, 2 runs (8 to 16 atoms): 8 to 16 s each on 16 vCPUs (AMD EPYC).", "r²SCAN+rVV10 relaxation of a slab in our DFT code, 3 runs (384 atoms): 951 to 1,883 s each on 60 vCPUs (AMD EPYC, Intel Xeon).", "r²SCAN+rVV10 single point of a slab in our DFT code, 3 runs (384 atoms): 384 to 405 s each on 60 vCPUs (AMD EPYC, Intel Xeon).", "r²SCAN+rVV10 relaxation of a slab in our DFT code, 4 runs (192 atoms): 374 to 757 s each on 16 vCPUs (AMD EPYC, Intel Xeon).", "r²SCAN+rVV10 single point of a slab in our DFT code, 4 runs (192 atoms): 58 to 257 s each on 16 vCPUs (AMD EPYC)."]}